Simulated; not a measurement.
{"series": "Diffusion of H as an interstitial along grain boundaries of NiAl (CsCl type)", "what_changes": "the boundary", "about": "These values are gathered from the members' own records, and the series may have further members that aren't given here. A pair of members is compared in the methods that have both. The methods disagree on it if two put it in opposite orders, each by more than any stated margin, and it's otherwise too close to tell if one is within that margin. Signs are counted likewise. A percentage is null where the mean size is within the margin. Agreement between methods doesn't show that they're right.", "quantities": [{"quantity": "migration barrier in the easiest direction, in eV", "methods_and_checks": ["r²SCAN forms and saddles in the DFT code, from a learned potential's search, with the other methods as single points on those structures, scaled to their own lattices. They're at 0 K, with one defect in a small periodic cell. Each migration barrier counts from the lowest state in its own cell, so a boundary that binds the mover can have a higher one than the crystal and still carry more. A migration barrier leaves out the cost of forming the defect. Antisites weren't sought beside a guest, while one of the host's own defects stands for any small group that was found with that atom less or more. Too few measurements could be compared to pass or fail our migration barriers in conducting compounds. The mean error of r²SCAN was 1.56 eV for 3 loosely measured activation energies of guests in films of TiN (205% of their size, with all of ours too high). Such measurements disagree widely, and a film may have open gaps between its grains."], "members": [{"member": "Σ3 (112)[1-10] symmetric tilt boundary", "r²SCAN": 0.78, "PBEsol": 0.75, "RPBE": 0.69}, {"member": "Σ3 (111)[1-10] symmetric tilt boundary", "r²SCAN": 0.84, "PBEsol": 0.83, "RPBE": 0.77}, {"member": "Σ7 (321)[-111] symmetric tilt boundary", "r²SCAN": 0.41, "PBEsol": 0.4, "RPBE": 0.35}, {"member": "Σ5 (210)[001] symmetric tilt boundary", "r²SCAN": 0.41, "PBEsol": 0.4, "RPBE": 0.38}, {"member": "Σ9 (221)[1-10] symmetric tilt boundary", "r²SCAN": 0.4, "PBEsol": 0.43, "RPBE": 0.38}, {"member": "Σ5 (310)[001] symmetric tilt boundary", "r²SCAN": 0.29, "PBEsol": 0.24, "RPBE": 0.23}], "agreement": {"margin": 0.05, "all methods": {"on_each_member's_sign": {"agree": 6, "disagree": 0}, "on_each_pair's_order": {"agree": 12, "disagree": 0, "too_close_to_tell": 3}}, "PBEsol against r²SCAN": {"on_each_member's_sign": {"agree": 6, "disagree": 0}, "on_each_pair's_order": {"agree": 12, "disagree": 0, "too_close_to_tell": 3}, "mean_difference": -0.0133, "mean_absolute_difference_as_percent_of_the_mean_size": 4.5, "mean_absolute_difference_in_changes_between_members_as_percent_of_their_mean_size": 11.8}, "RPBE against r²SCAN": {"on_each_member's_sign": {"agree": 6, "disagree": 0}, "on_each_pair's_order": {"agree": 12, "disagree": 0, "too_close_to_tell": 3}, "mean_difference": -0.055, "mean_absolute_difference_as_percent_of_the_mean_size": 10.5, "mean_absolute_difference_in_changes_between_members_as_percent_of_their_mean_size": 12.1}}}, {"quantity": "segregation energy of the lowest state, in eV (negative where it's bound)", "methods_and_checks": ["r²SCAN forms and saddles in the DFT code, from a learned potential's search, with the other methods as single points on those structures, scaled to their own lattices. They're at 0 K, with one defect in a small periodic cell. Each migration barrier counts from the lowest state in its own cell, so a boundary that binds the mover can have a higher one than the crystal and still carry more. A migration barrier leaves out the cost of forming the defect. Antisites weren't sought beside a guest, while one of the host's own defects stands for any small group that was found with that atom less or more. Too few measurements could be compared to pass or fail our migration barriers in conducting compounds. The mean error of r²SCAN was 1.56 eV for 3 loosely measured activation energies of guests in films of TiN (205% of their size, with all of ours too high). Such measurements disagree widely, and a film may have open gaps between its grains."], "members": [{"member": "Σ3 (112)[1-10] symmetric tilt boundary", "r²SCAN": -0.36, "PBEsol": -0.33, "RPBE": -0.33}, {"member": "Σ3 (111)[1-10] symmetric tilt boundary", "r²SCAN": -0.66, "PBEsol": -0.61, "RPBE": -0.6}, {"member": "Σ7 (321)[-111] symmetric tilt boundary", "r²SCAN": -0.54, "PBEsol": -0.51, "RPBE": -0.47}, {"member": "Σ5 (210)[001] symmetric tilt boundary", "r²SCAN": -0.69, "PBEsol": -0.66, "RPBE": -0.62}, {"member": "Σ9 (221)[1-10] symmetric tilt boundary", "r²SCAN": -0.57, "PBEsol": -0.53, "RPBE": -0.52}, {"member": "Σ5 (310)[001] symmetric tilt boundary", "r²SCAN": -0.8, "PBEsol": -0.75, "RPBE": -0.69}], "agreement": {"margin": 0.05, "all methods": {"on_each_member's_sign": {"agree": 6, "disagree": 0}, "on_each_pair's_order": {"agree": 13, "disagree": 0, "too_close_to_tell": 2}}, "PBEsol against r²SCAN": {"on_each_member's_sign": {"agree": 6, "disagree": 0}, "on_each_pair's_order": {"agree": 13, "disagree": 0, "too_close_to_tell": 2}, "mean_difference": 0.0383, "mean_absolute_difference_as_percent_of_the_mean_size": 6.4, "mean_absolute_difference_in_changes_between_members_as_percent_of_their_mean_size": 6.2}, "RPBE against r²SCAN": {"on_each_member's_sign": {"agree": 6, "disagree": 0}, "on_each_pair's_order": {"agree": 13, "disagree": 0, "too_close_to_tell": 2}, "mean_difference": 0.065, "mean_absolute_difference_as_percent_of_the_mean_size": 10.8, "mean_absolute_difference_in_changes_between_members_as_percent_of_their_mean_size": 17.2}}}, {"quantity": "migration barrier in the easiest direction less the perfect crystal's, in eV", "methods_and_checks": ["r²SCAN forms and saddles in the DFT code, from a learned potential's search, with the other methods as single points on those structures, scaled to their own lattices. They're at 0 K, with one defect in a small periodic cell. Each migration barrier counts from the lowest state in its own cell, so a boundary that binds the mover can have a higher one than the crystal and still carry more. A migration barrier leaves out the cost of forming the defect. Antisites weren't sought beside a guest, while one of the host's own defects stands for any small group that was found with that atom less or more. Too few measurements could be compared to pass or fail our migration barriers in conducting compounds. The mean error of r²SCAN was 1.56 eV for 3 loosely measured activation energies of guests in films of TiN (205% of their size, with all of ours too high). Such measurements disagree widely, and a film may have open gaps between its grains."], "members": [{"member": "Σ3 (112)[1-10] symmetric tilt boundary", "r²SCAN": 0.22, "PBEsol": 0.19, "RPBE": 0.2}, {"member": "Σ3 (111)[1-10] symmetric tilt boundary", "r²SCAN": 0.29, "PBEsol": 0.27, "RPBE": 0.27}, {"member": "Σ7 (321)[-111] symmetric tilt boundary", "r²SCAN": -0.15, "PBEsol": -0.16, "RPBE": -0.15}, {"member": "Σ5 (210)[001] symmetric tilt boundary", "r²SCAN": -0.14, "PBEsol": -0.16, "RPBE": -0.11}, {"member": "Σ9 (221)[1-10] symmetric tilt boundary", "r²SCAN": -0.15, "PBEsol": -0.13, "RPBE": -0.12}, {"member": "Σ5 (310)[001] symmetric tilt boundary", "r²SCAN": -0.27, "PBEsol": -0.32, "RPBE": -0.26}], "agreement": {"margin": 0.05, "all methods": {"on_each_member's_sign": {"agree": 6, "disagree": 0}, "on_each_pair's_order": {"agree": 12, "disagree": 0, "too_close_to_tell": 3}}, "PBEsol against r²SCAN": {"on_each_member's_sign": {"agree": 6, "disagree": 0}, "on_each_pair's_order": {"agree": 12, "disagree": 0, "too_close_to_tell": 3}, "mean_difference": -0.0183, "mean_absolute_difference_as_percent_of_the_mean_size": 12.3, "mean_absolute_difference_in_changes_between_members_as_percent_of_their_mean_size": 10.5}, "RPBE against r²SCAN": {"on_each_member's_sign": {"agree": 6, "disagree": 0}, "on_each_pair's_order": {"agree": 12, "disagree": 0, "too_close_to_tell": 3}, "mean_difference": 0.005, "mean_absolute_difference_as_percent_of_the_mean_size": 9.0, "mean_absolute_difference_in_changes_between_members_as_percent_of_their_mean_size": 10.5}}}, {"quantity": "activation energy of that mover's dilute flux in the easiest direction less the perfect crystal's, in eV (with the segregation energy counted)", "methods_and_checks": ["r²SCAN forms and saddles in the DFT code, from a learned potential's search, with the other methods as single points on those structures, scaled to their own lattices. They're at 0 K, with one defect in a small periodic cell. Each migration barrier counts from the lowest state in its own cell, so a boundary that binds the mover can have a higher one than the crystal and still carry more. A migration barrier leaves out the cost of forming the defect. Antisites weren't sought beside a guest, while one of the host's own defects stands for any small group that was found with that atom less or more. Too few measurements could be compared to pass or fail our migration barriers in conducting compounds. The mean error of r²SCAN was 1.56 eV for 3 loosely measured activation energies of guests in films of TiN (205% of their size, with all of ours too high). Such measurements disagree widely, and a film may have open gaps between its grains."], "members": [{"member": "Σ3 (112)[1-10] symmetric tilt boundary", "r²SCAN": -0.13, "PBEsol": -0.14, "RPBE": -0.13}, {"member": "Σ3 (111)[1-10] symmetric tilt boundary", "r²SCAN": -0.38, "PBEsol": -0.35, "RPBE": -0.33}, {"member": "Σ7 (321)[-111] symmetric tilt boundary", "r²SCAN": -0.68, "PBEsol": -0.67, "RPBE": -0.62}, {"member": "Σ5 (210)[001] symmetric tilt boundary", "r²SCAN": -0.83, "PBEsol": -0.82, "RPBE": -0.73}, {"member": "Σ9 (221)[1-10] symmetric tilt boundary", "r²SCAN": -0.72, "PBEsol": -0.66, "RPBE": -0.64}, {"member": "Σ5 (310)[001] symmetric tilt boundary", "r²SCAN": -1.07, "PBEsol": -1.07, "RPBE": -0.96}], "agreement": {"margin": 0.05, "all methods": {"on_each_member's_sign": {"agree": 6, "disagree": 0}, "on_each_pair's_order": {"agree": 14, "disagree": 0, "too_close_to_tell": 1}}, "PBEsol against r²SCAN": {"on_each_member's_sign": {"agree": 6, "disagree": 0}, "on_each_pair's_order": {"agree": 14, "disagree": 0, "too_close_to_tell": 1}, "mean_difference": 0.0167, "mean_absolute_difference_as_percent_of_the_mean_size": 3.1, "mean_absolute_difference_in_changes_between_members_as_percent_of_their_mean_size": 7.2}, "RPBE against r²SCAN": {"on_each_member's_sign": {"agree": 6, "disagree": 0}, "on_each_pair's_order": {"agree": 14, "disagree": 0, "too_close_to_tell": 1}, "mean_difference": 0.0667, "mean_absolute_difference_as_percent_of_the_mean_size": 10.5, "mean_absolute_difference_in_changes_between_members_as_percent_of_their_mean_size": 11.8}}}]}